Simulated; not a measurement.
{"material": "Fm-3m HfB₁₂(110) on Pnnm RuSb₂(110)", "family": "metals on semiconductors and insulators", "design": {"substrate": "RuSb2", "film": "HfB12", "fit": 1}, "method": "One abrupt interface between two stoichiometric slabs in vacuum, at 0 K, with the film strained to the substrate. Indices are on the axes of each space group's standard setting. Each crystal was relaxed beforehand in r²SCAN+rVV10 in VASP. The learned potential PET-MAD ranked its faces and endings, and with D3 chose the arrangement, and but for magnetic metals and some other magnets set the film's thinning and inner displacements and each slab's far face, which DFT holds as they are. r²SCAN+rVV10 in our DFT code (PAW, 480 eV, dipole correction) relaxed up to 6 Å on each side of the interface, and the same atoms of each slab alone, for up to three pairs of endings. The values are those of the pair with the highest work of separation less the cost of its two cuts, which is the potential's less what the bare slabs gain in DFT. Band edges are those of the unstrained bulk crystals in HSE06, plus any spin–orbit shift from r²SCAN in VASP, lined up by the atoms' potentials in each slab's middle, and followed to the interface along any field there.", "check_against_measurements": {"summary": "The barriers were compared with published measurements on 249 pairs, whatever face was measured and with a pair's two barriers related by its measured gap, and were 0.45 eV off for electrons and 0.53 for holes (root mean square), with the largest misses on wide gaps. Their differences between two substrates under one metal beat predicting none, though for electrons only narrowly without the gaps of over 5 eV, but those between two metals on one substrate didn't: they were 0.44 eV off against 0.38, though 70% of those measured at 0.2 eV or more had the right sign. The works were compared with those of 62 pairs, mostly from liquid drops on ceramics or glass and then raised by 28% (the median by which the solid metals' calculated surface energies exceed their liquids' measured surface tensions), and were 0.76 J/m² too high on average, most of all on nitrides, SiC and diamond, and their differences were worse than predicting none (1.04 against 0.54 J/m²). The dipole is unchecked. Where two metals' barriers were calculated to differ by 0.65 eV or more, the measured difference was typically a third of that, so a ranking of metals is the calculation's, and may not hold in real contacts. The 25 electron barriers that were calculated at 0.6 eV or less, with 1.5 eV or more for holes, were 0.5 eV too low on average. About a fifth of the library was added after this comparison: most of its magnets, ordered alloys and semimetals, every crystal of over 24 atoms, and those with Pr, Nd or a noble gas. Eleven electron barriers with those metals, seven of them Cr's, were then 0.77 eV off, or 0.43 without Cr on BN, which was 2.2 eV too low. Three more were stopped unfinished.", "properties": {"electron barrier": {"bar": "missed, with an error in a change of substrate of 0.63 eV, against a bar of 0.40 and 1.31 for predicting no change", "least_change_taken_as_resolved": "0.65 eV"}, "hole barrier": {"bar": "missed, with an error in a change of substrate of 0.80 eV, against a bar of 0.40 and 1.71 for predicting no change", "least_change_taken_as_resolved": "0.8 eV"}}, "failed": {"a barrier's change between two metals on one substrate": "an error of 0.44 eV, against a bar of 0.40 and 0.38 for predicting no change", "work of separation": "an error in a change of 1.04 J/m², against a bar of 0.45 and 0.54 for predicting no change"}}, "known_limit": "Against measurements of liquid metals on crystals with a gap, this method's works of separation did worse than predicting no change. They are those of ideal, clean faces, and can be many times the measured ones, above all on diamond, SiC and nitrides.", "warnings": ["Nothing tests how far the two crystals would react in time, or whether this interface could be grown. Other faces, endings or oxygen contents can give very different values."], "caution": "Some of these results are doubtful; see the notes after them.", "substrate": {"formula": "RuSb2", "space_group": "Pnnm", "lattice_lengths_A": [5.96, 6.696, 3.201], "face": "(110)", "cells_in_the_ending": 1, "outer_planes_before_relaxing": "Sb, Sb at 1.3 Å, Ru₂ at 2.0 Å, Sb at 2.8 Å", "on_the_relaxed_bare_face": "each element's outermost atom lies at a depth of 0.0 Å for Sb and 2.1 Å for Ru", "hse06_gap_eV": 0.52, "r2scan_rvv10_gap_without_spin_orbit_coupling_eV": 0.17, "spin_orbit_coupling_included": true, "bare_ionisation_energy_eV": 5.01, "bare_electron_affinity_eV": 4.49}, "film": {"formula": "HfB12", "space_group": "Fm-3m", "lattice_lengths_A": [7.364, 7.364, 7.364], "face": "(110)", "cells_in_the_ending": 1, "outer_planes_before_relaxing": "B₅, B₅ at 0.9 Å, HfB₂ at 1.8 Å, B₅ at 2.6 Å", "on_the_relaxed_bare_face": "each element's outermost atom lies at a depth of 0.0 Å for B and 2.0 Å for Hf", "note": "The lattice lengths are the unstrained crystal's, and the bare levels the strained film's.", "bare_work_function_eV": 5.09}, "fit": "3 cells of HfB₁₂(110) on 4 of RuSb₂(110), with [1-1-2] along [1-10], in 114.8 Å² and 276 atoms; the film is strained by +0.4% and −0.6% in the plane and +0.2% along its normal", "values": {"electron_barrier_eV": -0.02, "hole_barrier_eV": 0.55, "work_of_separation_J_per_m2": 1.69, "shortest_distance_across_A": 2.2, "interface_dipole_eV": 0.63}, "standard_errors": {"work_of_separation_J_per_m2": 0.03, "electron_barrier_eV": 0.2, "hole_barrier_eV": 0.2, "interface_dipole_eV": 0.37, "shortest_distance_across_A": 0.03}, "definitions": {"electron_barrier_eV": "The substrate's conduction edge less the Fermi level.", "hole_barrier_eV": "The Fermi level less the substrate's valence edge.", "work_of_separation_J_per_m2": "The energy to part the interface into two relaxed slabs, with the film still strained.", "shortest_distance_across_A": "The shortest distance between an atom of the substrate and one of the film.", "interface_dipole_eV": "How far joining raises the film's levels against the substrate's, from where a common vacuum level puts them.", "standard_errors": "Rough allowances for tied endings, a field in a slab, charge in r²SCAN's bands or a semimetal's gap on the k-mesh. They aren't statistical, and leave out the method's own error."}, "search": ["the learned potential PET-MAD, with D3's dispersion, relaxed 30 placings of 3 pairs of endings, and has a work of separation of 1.90 J/m² for this one", "RuSb₂ ends, before relaxing and in one cell of its face, in Sb, Sb at 1.3 Å, Ru₂ at 2.0 Å, Sb at 2.8 Å", "HfB₁₂ ends, before relaxing and in one cell of its face, in B₅, B₅ at 0.9 Å, HfB₂ at 1.8 Å, B₅ at 2.6 Å"], "other_endings": ["in the same DFT with HfB₁₂ ending in HfB₂, B₅ at 0.9 Å, B₅ at 1.7 Å, HfB₂ at 2.6 Å, which ranks 0.22 J/m² behind: electron barrier −0.05 eV, hole barrier 0.57 eV, dipole +0.01 eV and work of separation 1.63 J/m², with a bare work function of 4.45 eV for HfB₁₂ and B–Sb nearest across (its joined cell's furthest atom, of Sb, moved 1.37 Å; less sure, for charge in r²SCAN's own bands, a negative barrier, states deep in a bare slab's gap and a rearranged joined cell)", "in the same DFT with HfB₁₂ ending in B₅, HfB₂ at 0.9 Å, B₅ at 1.8 Å, B₅ at 2.6 Å, which ranks 0.37 J/m² behind: electron barrier −0.08 eV, hole barrier 0.60 eV, dipole +0.58 eV and work of separation 1.64 J/m², with a bare work function of 4.99 eV for HfB₁₂ and B–Sb nearest across (its joined cell's furthest atom, of B, moved 1.67 Å; less sure, for charge in r²SCAN's own bands, a negative barrier, states deep in a bare slab's gap, a rearranged joined cell and a rearranged bare slab)", "another pair of endings ties with the first, in this ranking or in the potential's alone, so its values could have come first"], "bonding": "shortest distance across 2.20 Å (B–Sb, the film's atom first); contacts within 1.17 times their covalent radii and 0.7 Å of both atoms' shortest: B–Sb 9.6 per nm² at 2.20–2.56 Å", "structure": {"cell_A": [[0.0, 8.964, 0.0], [-12.805, 0.0, 0.0], [0.0, 0.0, 46.08]], "symbols": "Sb Sb Ru Ru Sb Sb Sb Sb Ru Ru Sb Sb Sb Sb Ru Ru Sb Sb Sb Sb Ru Ru Sb Sb Sb Sb Ru Ru Sb Sb Sb Sb Ru Ru Sb Sb Sb Sb Ru Ru Sb Sb Sb Sb Ru Ru Sb Sb Sb Sb Ru Ru Sb Sb Sb Sb Ru Ru Sb Sb Sb Sb Ru Ru Sb Sb Sb Sb Ru Ru Sb Sb Sb Sb Ru Ru Sb Sb Sb Sb Ru Ru Sb Sb Sb Sb Ru Ru Sb Sb Sb Sb Ru Ru Sb Sb Sb Sb Ru Ru Sb Sb Sb Sb Ru Ru Sb Sb Sb Sb Ru Ru Sb Sb Sb Sb Ru Ru Sb Sb Hf B B B B B B B B B B B B Hf B B B B B B B B B B B B Hf B B B B B B B B B B B B Hf B B B B B B B B B B B B Hf B B B B B B B B B B B B Hf B B B B B B B B B B B B Hf B B B B B B B B B B B B Hf B B B B B B B B B B B B Hf B B B B B B B B B B B B Hf B B B B B B B B B B B B Hf B B B B B B B B B B B B Hf B B B B B B B B B B B B", "substrate_atoms": 120, "positions_from_the_learned_potential_A": [[-9.6, 3.89, 6.98], [-8.0, 8.89, 7.92], [-9.6, 6.93, 8.69], [-8.0, 2.45, 8.61], [-8.0, 4.99, 9.5], [-9.6, 1.89, 10.67], [-9.6, 8.0, 11.07], [-8.0, 4.89, 12.33], [-9.6, 2.92, 13.12], [-8.0, 7.4, 13.12], [-8.0, 0.95, 13.9], [-9.6, 6.85, 15.17], [-9.6, 3.99, 15.53], [-8.0, 0.93, 16.79], [-9.6, 7.92, 17.57], [-8.0, 3.44, 17.57], [-8.0, 5.96, 18.36], [-9.6, 2.89, 19.62], [-9.6, 0.03, 19.98], [-8.0, 5.93, 21.24], [-9.6, 3.96, 22.02], [-8.0, 8.44, 22.02], [-8.0, 1.99, 22.81], [-9.6, 7.82, 24.1], [-9.58, 4.96, 24.54], [-8.04, 1.92, 25.62], [-9.61, 8.91, 26.42], [-7.69, 4.43, 26.43], [-7.89, 7.08, 27.6], [-9.55, 4.11, 28.09], [-6.4, 3.89, 6.98], [-4.8, 8.89, 7.92], [-6.4, 6.93, 8.69], [-4.8, 2.45, 8.61], [-4.8, 4.99, 9.5], [-6.4, 1.89, 10.67], [-6.4, 8.0, 11.07], [-4.8, 4.89, 12.33], [-6.4, 2.92, 13.12], [-4.8, 7.4, 13.12], [-4.8, 0.95, 13.9], [-6.4, 6.85, 15.17], [-6.4, 3.99, 15.53], [-4.8, 0.93, 16.79], [-6.4, 7.92, 17.57], [-4.8, 3.44, 17.57], [-4.8, 5.96, 18.36], [-6.4, 2.89, 19.62], [-6.4, 0.03, 19.98], [-4.8, 5.93, 21.24], [-6.4, 3.96, 22.02], [-4.8, 8.44, 22.02], [-4.8, 1.99, 22.81], [-6.39, 7.93, 24.11], [-6.33, 5.08, 24.38], [-4.68, 1.86, 25.6], [-6.35, 0.1, 26.47], [-4.82, 4.35, 26.44], [-4.81, 6.95, 27.38], [-6.42, 2.81, 28.06], [-3.2, 3.89, 6.98], [-1.6, 8.89, 7.92], [-3.2, 6.93, 8.69], [-1.6, 2.45, 8.61], [-1.6, 4.99, 9.5], [-3.2, 1.89, 10.67], [-3.2, 8.0, 11.07], [-1.6, 4.89, 12.33], [-3.2, 2.92, 13.12], [-1.6, 7.4, 13.12], [-1.6, 0.95, 13.9], [-3.2, 6.85, 15.17], [-3.2, 3.99, 15.53], [-1.6, 0.93, 16.79], [-3.2, 7.92, 17.57], [-1.6, 3.44, 17.57], [-1.6, 5.96, 18.36], [-3.2, 2.89, 19.62], [-3.2, 0.03, 19.98], [-1.6, 5.93, 21.24], [-3.2, 3.96, 22.02], [-1.6, 8.44, 22.02], [-1.6, 1.99, 22.81], [-3.19, 7.84, 24.1], [-3.22, 4.99, 24.46], [-1.6, 1.85, 25.65], [-3.15, 8.84, 26.47], [-1.66, 4.34, 26.46], [-1.59, 6.85, 27.55], [-3.27, 3.41, 28.32], [-12.8, 3.89, 6.98], [-11.2, 8.89, 7.92], [-12.8, 6.93, 8.69], [-11.2, 2.45, 8.61], [-11.2, 4.99, 9.5], [-12.8, 1.89, 10.67], [-12.8, 8.0, 11.07], [-11.2, 4.89, 12.33], [0.0, 2.92, 13.12], [-11.2, 7.4, 13.12], [-11.2, 0.95, 13.9], [0.0, 6.85, 15.17], [0.0, 3.99, 15.53], [-11.2, 0.93, 16.79], [0.0, 7.92, 17.57], [-11.2, 3.44, 17.57], [-11.2, 5.96, 18.36], [0.0, 2.89, 19.62], [0.0, 0.03, 19.98], [-11.2, 5.93, 21.24], [0.0, 3.96, 22.02], [-11.2, 8.44, 22.02], [-11.2, 1.99, 22.81], [-0.02, 7.85, 24.08], [-0.08, 5.02, 24.4], [-11.26, 1.87, 25.69], [-0.11, 8.84, 26.43], [-11.44, 4.44, 26.42], [-11.24, 6.97, 27.45], [-0.03, 3.43, 28.27], [-6.55, 6.56, 38.99], [-5.89, 1.62, 39.1], [-7.23, 2.53, 39.01], [-8.39, 7.84, 38.6], [-8.78, 1.89, 38.73], [-4.32, 2.0, 38.63], [-7.12, 4.21, 38.72], [-5.74, 0.01, 38.61], [-8.74, 0.39, 37.84], [-4.39, 3.42, 37.66], [-5.67, 4.67, 37.84], [-7.12, 8.57, 37.66], [-4.04, 0.31, 37.78], [-6.32, 1.92, 36.58], [-10.03, 0.03, 36.73], [-7.15, 6.97, 36.77], [-4.19, 0.42, 36.06], [-4.29, 3.41, 35.91], [-8.5, 0.51, 36.0], [-7.07, 8.48, 35.91], [-5.71, 4.42, 35.99], [-4.25, 1.95, 35.12], [-8.5, 1.92, 35.12], [-5.67, 8.92, 35.12], [-7.06, 3.94, 35.12], [-8.54, 7.95, 35.06], [-6.52, 6.45, 34.47], [-5.58, 1.42, 34.02], [-7.02, 2.38, 34.17], [-8.68, 7.99, 33.35], [-8.51, 1.84, 33.34], [-3.92, 2.08, 33.49], [-6.97, 3.89, 33.31], [-5.65, 8.71, 33.37], [-8.44, 0.43, 32.36], [-3.94, 3.65, 32.76], [-5.58, 4.22, 32.33], [-7.11, 8.21, 32.57], [-4.48, 0.76, 32.46], [-6.61, 1.92, 31.78], [-9.97, 8.89, 31.61], [-7.08, 6.85, 31.41], [-3.92, 0.21, 29.62], [-4.46, 3.26, 31.12], [-8.64, 0.19, 30.48], [-6.98, 8.49, 30.8], [-5.54, 4.62, 30.58], [-4.5, 1.49, 30.75], [-8.76, 1.81, 30.1], [-5.52, 0.23, 30.27], [-7.06, 4.03, 30.02], [-8.1, 7.51, 29.9], [-10.82, 0.58, 38.99], [-10.15, 4.6, 39.1], [-11.49, 5.52, 39.01], [-12.66, 1.87, 38.6], [-0.24, 4.87, 38.73], [-8.59, 4.99, 38.63], [-11.39, 7.2, 38.72], [-10.01, 3.0, 38.61], [-0.2, 3.37, 37.84], [-8.65, 6.41, 37.66], [-9.94, 7.65, 37.84], [-11.39, 2.59, 37.66], [-8.31, 3.3, 37.78], [-10.59, 4.91, 36.58], [-1.49, 3.02, 36.73], [-11.42, 0.99, 36.77], [-8.46, 3.41, 36.06], [-8.55, 6.4, 35.91], [-12.77, 3.49, 36.0], [-11.34, 2.5, 35.91], [-9.98, 7.41, 35.99], [-8.52, 4.94, 35.12], [-12.77, 4.91, 35.12], [-9.93, 2.95, 35.12], [-11.33, 6.93, 35.12], [-0.0, 1.97, 35.06], [-10.74, 0.51, 34.36], [-9.9, 4.42, 34.14], [-11.3, 5.39, 34.22], [-0.13, 1.93, 33.36], [-12.77, 4.87, 33.38], [-8.35, 4.98, 33.39], [-11.23, 6.87, 33.28], [-9.97, 2.82, 33.37], [-0.01, 3.43, 32.56], [-8.31, 6.49, 32.61], [-9.88, 7.19, 32.26], [-11.39, 2.35, 32.54], [-8.52, 3.43, 32.54], [-10.83, 4.78, 31.82], [-1.46, 2.95, 31.69], [-11.37, 0.92, 31.43], [-8.29, 3.24, 30.88], [-8.77, 6.25, 30.93], [-0.04, 3.4, 30.81], [-11.26, 2.55, 30.79], [-9.84, 7.62, 30.47], [-8.77, 4.69, 30.17], [-0.17, 4.88, 30.02], [-9.81, 3.13, 30.08], [-11.37, 7.2, 29.75], [-12.55, 1.86, 29.92], [-2.28, 3.57, 38.99], [-1.62, 7.59, 39.1], [-2.96, 8.51, 39.01], [-4.13, 4.86, 38.6], [-4.51, 7.86, 38.73], [-0.05, 7.97, 38.63], [-2.85, 1.22, 38.72], [-1.47, 5.99, 38.61], [-4.47, 6.36, 37.84], [-0.12, 0.43, 37.66], [-1.41, 1.68, 37.84], [-2.85, 5.58, 37.66], [-12.58, 6.29, 37.78], [-2.06, 7.9, 36.58], [-5.76, 6.01, 36.73], [-2.88, 3.98, 36.77], [-12.73, 6.4, 36.06], [-0.02, 0.42, 35.91], [-4.23, 6.48, 36.0], [-2.8, 5.49, 35.91], [-1.44, 1.43, 35.99], [-12.78, 7.93, 35.12], [-4.23, 7.9, 35.12], [-1.4, 5.93, 35.12], [-2.79, 0.95, 35.12], [-4.27, 4.96, 35.06], [-2.0, 3.55, 34.42], [-1.37, 7.42, 34.19], [-2.75, 8.37, 34.25], [-4.49, 5.23, 33.32], [-3.97, 8.1, 33.04], [-12.65, 7.93, 33.35], [-2.84, 0.69, 33.12], [-1.41, 5.85, 33.36], [-3.99, 6.56, 32.16], [-12.69, 0.42, 32.49], [-1.43, 1.22, 32.25], [-2.84, 5.29, 32.61], [-12.72, 6.37, 32.45], [-1.8, 7.77, 31.84], [-5.64, 5.92, 31.73], [-2.81, 3.97, 31.46], [-12.56, 6.31, 30.74], [-0.2, 0.35, 30.72], [-4.48, 6.18, 30.45], [-2.8, 5.7, 30.86], [-1.42, 1.66, 30.5], [-0.23, 7.74, 29.98], [-4.58, 7.67, 29.6], [-1.32, 6.28, 29.95], [-2.88, 1.47, 29.62], [-3.83, 4.55, 30.08]], "relaxed_positions_A": [[-9.6, 3.89, 6.98], [-8.0, 8.89, 7.92], [-9.6, 6.93, 8.69], [-8.0, 2.45, 8.61], [-8.0, 4.99, 9.5], [-9.6, 1.89, 10.67], [-9.6, 8.0, 11.07], [-8.0, 4.89, 12.33], [-9.6, 2.92, 13.12], [-8.0, 7.4, 13.12], [-8.0, 0.95, 13.9], [-9.6, 6.85, 15.17], [-9.6, 3.99, 15.53], [-8.0, 0.93, 16.79], [-9.6, 7.92, 17.57], [-8.0, 3.44, 17.57], [-8.0, 5.96, 18.36], [-9.6, 2.89, 19.62], [-9.6, 0.03, 19.98], [-8.0, 5.93, 21.24], [-9.6, 3.96, 22.02], [-8.0, 8.44, 22.02], [-8.0, 1.99, 22.81], [-9.6, 7.86, 24.08], [-9.6, 5.01, 24.4], [-8.06, 1.9, 25.6], [-9.61, 8.89, 26.42], [-7.97, 4.42, 26.35], [-7.96, 7.13, 27.61], [-9.5, 4.08, 28.26], [-6.4, 3.89, 6.98], [-4.8, 8.89, 7.92], [-6.4, 6.93, 8.69], [-4.8, 2.45, 8.61], [-4.8, 4.99, 9.5], [-6.4, 1.89, 10.67], [-6.4, 8.0, 11.07], [-4.8, 4.89, 12.33], [-6.4, 2.92, 13.12], [-4.8, 7.4, 13.12], [-4.8, 0.95, 13.9], [-6.4, 6.85, 15.17], [-6.4, 3.99, 15.53], [-4.8, 0.93, 16.79], [-6.4, 7.92, 17.57], [-4.8, 3.44, 17.57], [-4.8, 5.96, 18.36], [-6.4, 2.89, 19.62], [-6.4, 0.03, 19.98], [-4.8, 5.93, 21.24], [-6.4, 3.96, 22.02], [-4.8, 8.44, 22.02], [-4.8, 1.99, 22.81], [-6.4, 7.9, 24.1], [-6.37, 5.05, 24.42], [-4.74, 1.88, 25.62], [-6.42, 0.06, 26.42], [-4.84, 4.35, 26.5], [-4.85, 7.01, 27.43], [-6.53, 2.95, 28.09], [-3.2, 3.89, 6.98], [-1.6, 8.89, 7.92], [-3.2, 6.93, 8.69], [-1.6, 2.45, 8.61], [-1.6, 4.99, 9.5], [-3.2, 1.89, 10.67], [-3.2, 8.0, 11.07], [-1.6, 4.89, 12.33], [-3.2, 2.92, 13.12], [-1.6, 7.4, 13.12], [-1.6, 0.95, 13.9], [-3.2, 6.85, 15.17], [-3.2, 3.99, 15.53], [-1.6, 0.93, 16.79], [-3.2, 7.92, 17.57], [-1.6, 3.44, 17.57], [-1.6, 5.96, 18.36], [-3.2, 2.89, 19.62], [-3.2, 0.03, 19.98], [-1.6, 5.93, 21.24], [-3.2, 3.96, 22.02], [-1.6, 8.44, 22.02], [-1.6, 1.99, 22.81], [-3.2, 7.85, 24.1], [-3.22, 4.98, 24.48], [-1.59, 1.85, 25.68], [-3.18, 8.86, 26.48], [-1.61, 4.35, 26.49], [-1.58, 6.87, 27.53], [-3.25, 3.49, 28.37], [-12.8, 3.89, 6.98], [-11.2, 8.89, 7.92], [-12.8, 6.93, 8.69], [-11.2, 2.45, 8.61], [-11.2, 4.99, 9.5], [-12.8, 1.89, 10.67], [-12.8, 8.0, 11.07], [-11.2, 4.89, 12.33], [0.0, 2.92, 13.12], [-11.2, 7.4, 13.12], [-11.2, 0.95, 13.9], [0.0, 6.85, 15.17], [0.0, 3.99, 15.53], [-11.2, 0.93, 16.79], [0.0, 7.92, 17.57], [-11.2, 3.44, 17.57], [-11.2, 5.96, 18.36], [0.0, 2.89, 19.62], [0.0, 0.03, 19.98], [-11.2, 5.93, 21.24], [0.0, 3.96, 22.02], [-11.2, 8.44, 22.02], [-11.2, 1.99, 22.81], [-0.01, 7.85, 24.08], [-0.03, 5.0, 24.44], [-11.22, 1.87, 25.68], [-0.01, 8.85, 26.43], [-11.2, 4.43, 26.4], [-11.21, 6.96, 27.46], [0.06, 3.58, 28.3], [-6.54, 6.62, 39.13], [-5.88, 1.68, 39.24], [-7.22, 2.59, 39.15], [-8.39, 7.91, 38.74], [-8.77, 1.95, 38.86], [-4.31, 2.06, 38.76], [-7.11, 4.27, 38.85], [-5.73, 0.07, 38.75], [-8.73, 0.45, 37.98], [-4.38, 3.48, 37.8], [-5.67, 4.73, 37.97], [-7.11, 8.63, 37.79], [-4.04, 0.37, 37.92], [-6.32, 1.98, 36.72], [-10.02, 0.09, 36.87], [-7.14, 7.03, 36.91], [-4.18, 0.48, 36.2], [-4.28, 3.47, 36.05], [-8.49, 0.57, 36.14], [-7.06, 8.54, 36.05], [-5.7, 4.48, 36.13], [-4.24, 2.01, 35.25], [-8.49, 1.98, 35.26], [-5.66, 8.99, 35.26], [-7.05, 4.01, 35.26], [-8.53, 8.01, 35.2], [-6.53, 6.54, 34.55], [-5.61, 1.5, 34.22], [-7.03, 2.44, 34.33], [-8.58, 7.98, 33.51], [-8.53, 1.89, 33.5], [-3.99, 2.14, 33.6], [-6.96, 3.95, 33.45], [-5.66, 8.86, 33.47], [-8.53, 0.48, 32.55], [-3.94, 3.69, 32.85], [-5.57, 4.28, 32.48], [-7.09, 8.38, 32.64], [-4.41, 0.78, 32.53], [-6.55, 1.91, 31.94], [-9.98, 9.01, 31.65], [-7.09, 6.9, 31.57], [-3.87, 0.24, 29.7], [-4.42, 3.31, 31.2], [-8.59, 0.3, 30.62], [-6.92, 8.49, 30.87], [-5.57, 4.63, 30.7], [-4.48, 1.53, 30.8], [-8.7, 1.9, 30.19], [-5.47, 0.23, 30.36], [-7.07, 4.07, 30.06], [-8.12, 7.6, 29.97], [-10.81, 0.64, 39.13], [-10.15, 4.67, 39.24], [-11.49, 5.58, 39.15], [-12.66, 1.93, 38.74], [-0.23, 4.94, 38.86], [-8.58, 5.05, 38.76], [-11.38, 7.26, 38.85], [-10.0, 3.06, 38.75], [-0.19, 3.44, 37.98], [-8.65, 6.47, 37.8], [-9.94, 7.72, 37.97], [-11.38, 2.66, 37.79], [-8.3, 3.36, 37.92], [-10.58, 4.97, 36.72], [-1.49, 3.08, 36.87], [-11.41, 1.06, 36.91], [-8.45, 3.47, 36.2], [-8.55, 6.46, 36.05], [-12.76, 3.56, 36.14], [-11.33, 2.56, 36.05], [-9.97, 7.47, 36.13], [-8.51, 5.0, 35.25], [-12.76, 4.97, 35.26], [-9.93, 3.01, 35.26], [-11.32, 6.99, 35.26], [0.0, 2.04, 35.2], [-10.72, 0.55, 34.48], [-9.92, 4.49, 34.32], [-11.29, 5.46, 34.36], [-0.09, 1.99, 33.5], [-12.75, 4.94, 33.51], [-8.39, 4.99, 33.51], [-11.24, 6.95, 33.42], [-9.96, 2.93, 33.48], [-0.02, 3.49, 32.69], [-8.4, 6.46, 32.71], [-9.89, 7.34, 32.41], [-11.38, 2.44, 32.65], [-8.46, 3.44, 32.68], [-10.75, 4.91, 31.98], [-1.44, 3.03, 31.73], [-11.38, 1.02, 31.51], [-8.27, 3.3, 31.04], [-8.75, 6.32, 31.01], [-0.0, 3.53, 30.95], [-11.26, 2.64, 30.9], [-9.86, 7.68, 30.57], [-8.74, 4.75, 30.31], [-0.1, 4.96, 30.09], [-9.78, 3.21, 30.26], [-11.36, 7.29, 29.8], [-12.56, 1.99, 30.03], [-2.27, 3.63, 39.13], [-1.61, 7.65, 39.24], [-2.95, 8.57, 39.15], [-4.12, 4.92, 38.74], [-4.5, 7.92, 38.86], [-0.04, 8.04, 38.76], [-2.84, 1.28, 38.85], [-1.46, 6.05, 38.75], [-4.46, 6.43, 37.98], [-0.11, 0.49, 37.8], [-1.4, 1.74, 37.97], [-2.85, 5.65, 37.79], [-12.57, 6.35, 37.92], [-2.05, 7.96, 36.72], [-5.76, 6.07, 36.87], [-2.88, 4.04, 36.91], [-12.72, 6.46, 36.2], [-0.01, 0.49, 36.05], [-4.22, 6.55, 36.14], [-2.8, 5.55, 36.05], [-1.43, 1.49, 36.13], [-12.78, 7.99, 35.25], [-4.22, 7.96, 35.26], [-1.39, 6.0, 35.26], [-2.78, 1.02, 35.26], [-4.26, 5.02, 35.2], [-1.99, 3.6, 34.55], [-1.36, 7.47, 34.32], [-2.74, 8.43, 34.36], [-4.44, 5.26, 33.46], [-4.01, 8.15, 33.2], [-12.66, 7.99, 33.47], [-2.82, 0.8, 33.27], [-1.39, 5.92, 33.48], [-4.03, 6.6, 32.33], [-12.69, 0.49, 32.61], [-1.42, 1.33, 32.38], [-2.82, 5.36, 32.71], [-12.72, 6.44, 32.58], [-1.8, 7.85, 31.93], [-5.66, 5.96, 31.83], [-2.81, 4.03, 31.55], [-12.53, 6.4, 30.85], [-0.19, 0.44, 30.82], [-4.47, 6.27, 30.58], [-2.77, 5.74, 30.94], [-1.43, 1.71, 30.59], [-0.19, 7.84, 30.09], [-4.59, 7.72, 29.67], [-1.29, 6.34, 30.02], [-2.89, 1.55, 29.7], [-3.84, 4.62, 30.17]], "largest_force_eV_per_A": 0.058}, "notes_on_the_results": {"warnings": ["Alone, the slab of RuSb₂ has states deep in its gap, as a face that isn't fully reconstructed does. Its bare levels, the dipole and the work may therefore be far from a real surface's, and so may the line-up where the crystals hardly bond.", "The Fermi level has reached r²SCAN's own conduction band, whose carriers hold it back, so the barriers are less sure. The edges are read just behind the relaxed atoms.", "A negative barrier's size isn't reliable, since the edges were corrected after the charge had settled, and the k-mesh misses the band's extremum. It means that there is little or no barrier, and that the other is about the gap.", "The joined cell has rearranged, moving an atom of B in HfB₁₂ by 1.3 Å, and another search could end elsewhere."]}, "run_times": ["structure search with the learned potential PET-MAD and D3 (276 atoms): 758 s on 16 vCPUs (Intel Xeon).", "r²SCAN+rVV10 potentials and edges of a bulk crystal in our DFT code (6 atoms): 5 s on 16 vCPUs (AMD EPYC).", "HSE06 band edges of a bulk crystal in our DFT code (6 atoms): 38 s on 16 vCPUs (Intel Xeon).", "r²SCAN+rVV10 relaxation of a slab in our DFT code, 7 runs (120 to 276 atoms): 209 to 3,888 s each on 16 vCPUs (AMD EPYC, Intel Xeon).", "r²SCAN+rVV10 single point of a slab in our DFT code, 3 runs (276 atoms): 429 to 656 s each on 60 vCPUs (Intel Xeon).", "r²SCAN+rVV10 single point of a slab in our DFT code, 4 runs (120 to 156 atoms): 100 to 437 s each on 16 vCPUs (AMD EPYC, Intel Xeon)."]}